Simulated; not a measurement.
{"material": "P-43m Cu₃VS₄(110) on Ia-3 Gd₂O₃(110)", "family": "junctions of semiconductors and insulators", "design": {"substrate": "Gd2O3", "film": "Cu3VS4", "fit": 1}, "method": "One abrupt interface between two stoichiometric slabs in vacuum, at 0 K, with the film strained to the substrate. Indices are on the axes of each space group's standard setting. Each crystal was relaxed beforehand in r²SCAN+rVV10 in VASP. The learned potential PET-MAD ranked its faces and endings, and with D3 chose the arrangement, and but for magnetic metals and some other magnets set the film's thinning and inner displacements and each slab's far face, which DFT holds as they are. r²SCAN+rVV10 in our DFT code (PAW, 480 eV, dipole correction) relaxed up to 6 Å on each side of the interface, and the same atoms of each slab alone, for up to three pairs of endings. The values are those of the pair with the highest work of separation less the cost of its two cuts, which is the potential's less what the bare slabs gain in DFT. That pair's bare film is then compared, by its shape, with a table, made once beforehand, of the substrates that this library's calculations relaxed for the same cut of its face. Here the most like of them lies clearly above the lowest in a cell that tiles this one, of those with no more paired anions. So the film is also started from that lowest slab, strained to fit, and relaxed and run in the same way as the search's. It ends 0.19 J/m² lower, so the work of separation, the film's bare levels and the dipole are that film's. The field that carries the film's band edges to the interface in the joined cell is still fitted with the search's own film. Band edges are those of the unstrained bulk crystals in HSE06, plus any spin–orbit shift, lined up by the atoms' potentials in each slab's middle, and followed to the interface along any field there. The spin–orbit shifts of Gd₂O₃ and Cu₃VS₄ are from r²SCAN in VASP.", "check_against_measurements": {"summary": "The valence offsets were compared with published measurements on 103 pairs, whatever face was measured, and the conduction offsets on 40, many of them derived from measured gaps. They were 0.91 and 0.93 eV off (root mean square). Half of the valence offsets were within 0.38 eV, but 19 missed by over 1 eV, and the worst by 3.9 eV. Sorted afterwards, those with a face that is said to be made neutral by a partly filled plane, or with a warning of a field, did no better than predicting no change, and those with a gap of over 6 eV were about 1.2 eV off. The work and the dipole are unchecked. About a fifth of the library was added after this comparison: most of its magnets, ordered alloys and semimetals, every crystal of over 24 atoms, and those with Pr, Nd or a noble gas.", "properties": {"valence offset": {"bar": "missed, with a mean error in a change of 0.92 eV, against a bar of 0.35 and 1.76 for predicting no change", "least_change_taken_as_resolved": "0.95 eV"}, "conduction offset": {"bar": "missed, with a mean error in a change of 0.70 eV, against a bar of 0.35 and 1.42 for predicting no change", "least_change_taken_as_resolved": "0.95 eV"}}}, "known_limit": "Where our DFT code holds a lanthanide's 4f shell in the core, it uses pslibrary's PAW files with an added f projector. That projector was set by agreement with VASP, so a repeat in VASP isn't wholly independent.", "warnings": ["The 4f electrons of Gd are held in the core, as for a trivalent atom, by pslibrary's PAW files with an added f projector that was set by agreement with VASP.", "Only those faces of Gd₂O₃ that have small cells were tried, so it may have one of lower energy.", "Nothing tests how far the two crystals would react in time, or whether this interface could be grown. Other faces, endings or oxygen contents can give very different values."], "caution": "Some of these results are doubtful; see the notes after them.", "substrate": {"formula": "Gd2O3", "space_group": "Ia-3", "lattice_lengths_A": [10.717, 10.717, 10.717], "face": "(110)", "cells_in_the_ending": 1, "outer_planes_before_relaxing": "Gd₃O₃, GdO₃ at 0.4 Å, GdO₃ at 1.9 Å, Gd₃O₂ at 2.2 Å", "on_the_relaxed_bare_face": "each element's outermost atom lies at a depth of 0.0 Å for O and 0.0 Å for Gd", "hse06_gap_eV": 5.39, "r2scan_rvv10_gap_without_spin_orbit_coupling_eV": 4.34, "spin_orbit_coupling_included": true, "bare_ionisation_energy_eV": 5.69, "bare_electron_affinity_eV": 0.29}, "film": {"formula": "Cu3VS4", "space_group": "P-43m", "lattice_lengths_A": [5.342, 5.342, 5.342], "face": "(110)", "cells_in_the_ending": 1, "outer_planes_before_relaxing": "CuS, CuVS₂ at 1.9 Å (the cut goes through a plane of Cu₂S₂, and leaves it partly filled, with CuS)", "on_the_relaxed_bare_face": "each element's outermost atom lies at a depth of 0.0 Å for S, 1.7 Å for V and 1.7 Å for Cu", "note": "The lattice lengths are the unstrained crystal's, and the bare levels the strained film's.", "hse06_gap_eV": 2.0, "r2scan_rvv10_gap_without_spin_orbit_coupling_eV": 1.19, "spin_orbit_coupling_included": true, "bare_ionisation_energy_eV": 7.12, "bare_electron_affinity_eV": 5.12}, "fit": "2 cells of Cu₃VS₄(110) on 1 of Gd₂O₃(110), with [1-1-1] along [1-1-1], in 81.2 Å² and 196 atoms; the film is strained by +0.3% and +0.3% in the plane and −0.1% along its normal", "values": {"valence_offset_eV": 1.82, "conduction_offset_eV": -1.57, "work_of_separation_J_per_m2": 0.93, "shortest_distance_across_A": 1.83, "interface_dipole_eV": 3.25, "alignment": "straddling (type I), with the lower conduction edge in Cu₃VS₄ and the higher valence edge in Cu₃VS₄"}, "standard_errors": {"valence_offset_eV": 0.04, "conduction_offset_eV": 0.04, "work_of_separation_J_per_m2": 0.02, "shortest_distance_across_A": 0.02, "interface_dipole_eV": 0.14}, "definitions": {"valence_offset_eV": "The film's valence edge less the substrate's.", "conduction_offset_eV": "The film's conduction edge less the substrate's.", "work_of_separation_J_per_m2": "The energy to part the interface into two relaxed slabs, with the film still strained.", "shortest_distance_across_A": "The shortest distance between an atom of the substrate and one of the film.", "interface_dipole_eV": "How far joining raises the film's levels against the substrate's, from where a common vacuum level puts them.", "standard_errors": "Rough allowances for tied endings or joined cells, a field in a slab, charge in r²SCAN's bands or a semimetal's gap on the k-mesh. They aren't statistical, and leave out the method's own error."}, "search": ["the learned potential PET-MAD, with D3's dispersion, relaxed 64 placings of 2 pairs of endings, and has a work of separation of 1.15 J/m² for this one, against its own bare slabs", "Gd₂O₃ ends, before relaxing and in one cell of its face, in Gd₃O₃, GdO₃ at 0.4 Å, GdO₃ at 1.9 Å, Gd₃O₂ at 2.2 Å", "Cu₃VS₄ ends, before relaxing and in one cell of its face, in CuS, CuVS₂ at 1.9 Å (the cut goes through a plane of Cu₂S₂, and leaves it partly filled, with CuS)", "the potential has no spin, and was given Y in place of Gd"], "other_endings": ["with Gd₂O₃ ending in GdO₃, Gd₃O₂ at 0.4 Å, O at 0.6 Å, Gd₃O₃ at 2.1 Å, the search's own cells rank 0.04 J/m² behind in the same DFT, and that pair was taken no further", "another pair of endings ties with the first, in this ranking or in the potential's alone, so its values could have come first"], "bonding": "shortest distance across 1.83 Å (Cu–O, the film's atom first); contacts within 1.17 times their covalent radii and 0.7 Å of both atoms' shortest: Cu–O 3.7 per nm² at 1.83–2.13 Å, S–Gd 2.5 per nm² at 2.73–2.85 Å", "structure": {"cell_A": [[9.281, 0.0, 0.0], [-3.094, 8.75, 0.0], [0.0, 0.0, 56.0]], "symbols": "O Gd O O Gd Gd O O Gd O Gd O O O Gd Gd O O O Gd O Gd O O Gd Gd O O Gd O Gd O O O Gd Gd O O O Gd O Gd O O Gd Gd O O Gd O Gd O O O Gd Gd O O O Gd O Gd O O Gd Gd O O Gd O Gd O O O Gd Gd O O O Gd O Gd O O Gd Gd O O Gd O Gd O O O Gd Gd O O O Gd Cu S Cu V S S S Cu Cu S Cu V S S S Cu Cu S Cu V S S S Cu Cu S Cu V S S S Cu Cu S Cu V S S S Cu Cu S Cu V S S S Cu Cu S Cu V S S S Cu Cu S Cu V S S S Cu Cu S Cu V S S S Cu Cu S Cu V S S S Cu Cu S Cu V S S S Cu Cu S Cu V S S S Cu", "substrate_atoms": 100, "positions_from_the_learned_potential_A": [[0.88, 4.3, 7.36], [4.34, 0.21, 7.56], [3.85, 2.33, 7.43], [6.72, 5.98, 7.59], [1.56, 2.26, 7.73], [4.66, 6.6, 7.75], [2.48, 7.08, 7.64], [-0.64, 2.02, 7.93], [-1.24, 4.23, 7.89], [2.29, 0.02, 7.96], [1.75, 5.41, 9.05], [5.31, 7.93, 9.27], [5.32, 0.85, 9.34], [4.09, 5.29, 9.33], [4.47, 3.04, 9.43], [-1.75, 7.35, 9.34], [6.68, 3.42, 9.56], [2.13, 3.16, 9.63], [-0.47, 5.47, 9.58], [7.56, 1.28, 9.66], [-0.74, 8.64, 10.98], [4.43, 6.73, 11.1], [2.1, 6.54, 11.06], [-0.47, 2.34, 11.23], [-1.54, 4.38, 11.32], [4.63, 0.0, 11.33], [6.66, 6.42, 11.38], [4.1, 2.22, 11.55], [1.75, 2.04, 11.54], [6.93, 0.08, 11.63], [-1.35, 7.52, 12.92], [6.68, 3.27, 12.99], [4.1, 5.64, 13.0], [-0.49, 5.32, 13.08], [1.74, 5.74, 13.15], [7.93, 1.37, 13.15], [2.08, 3.5, 13.23], [0.86, 7.94, 13.31], [0.86, 0.82, 13.32], [4.45, 3.42, 13.39], [3.95, 8.74, 14.73], [7.54, 4.51, 14.81], [-2.35, 6.8, 14.82], [3.83, 1.87, 14.95], [4.64, 6.56, 15.05], [1.55, 2.19, 15.05], [-0.74, 2.5, 15.14], [2.35, 6.32, 15.27], [1.74, 8.61, 15.29], [5.33, 4.38, 15.37], [7.93, 0.96, 16.71], [2.24, 3.55, 16.78], [-0.86, 5.19, 16.79], [1.01, 0.88, 16.87], [-1.74, 7.38, 16.94], [4.45, 3.01, 16.94], [0.49, 7.81, 17.01], [5.18, 7.49, 17.1], [5.7, 1.11, 17.11], [1.35, 5.61, 17.18], [5.45, 4.3, 18.52], [1.35, 2.32, 18.6], [8.27, 2.14, 18.61], [2.6, 6.7, 18.74], [4.64, 0.0, 18.84], [-1.55, 4.38, 18.84], [3.58, 2.05, 18.93], [-2.08, 6.61, 19.06], [4.83, 6.43, 19.07], [0.74, 4.45, 19.16], [4.86, 3.15, 20.45], [0.45, 7.65, 20.52], [1.01, 1.24, 20.53], [5.71, 0.94, 20.62], [7.91, 1.37, 20.68], [1.76, 5.75, 20.67], [5.18, 7.89, 20.75], [7.07, 3.57, 20.84], [3.98, 5.2, 20.86], [-1.77, 7.8, 20.91], [0.95, 4.32, 22.23], [4.41, 0.12, 22.34], [3.79, 2.41, 22.25], [6.88, 6.28, 22.5], [1.54, 2.16, 22.55], [4.6, 6.58, 22.59], [2.35, 6.89, 22.6], [8.56, 1.94, 22.76], [-1.33, 4.27, 22.83], [-0.91, 8.73, 22.96], [1.75, 5.31, 24.09], [5.3, 7.97, 24.28], [5.3, 0.93, 24.15], [4.07, 5.26, 24.31], [4.5, 3.04, 24.27], [-1.78, 7.31, 24.32], [6.63, 3.35, 24.23], [2.24, 3.09, 24.47], [-0.39, 5.7, 24.35], [7.37, 1.25, 24.46], [-1.5, 4.5, 48.31], [5.65, 4.68, 48.64], [-1.42, 7.97, 46.84], [6.29, 5.8, 46.84], [-0.71, 5.79, 46.75], [2.48, 3.45, 46.87], [5.54, 4.78, 45.03], [1.67, 2.56, 44.95], [-1.47, 4.69, 44.91], [-0.62, 2.57, 44.83], [1.65, 5.8, 43.04], [0.11, 3.6, 43.04], [2.32, 3.61, 43.03], [-0.63, 5.68, 43.03], [-0.62, 2.56, 41.23], [-1.43, 4.69, 41.15], [1.66, 2.51, 41.15], [5.57, 4.75, 41.06], [-1.44, 7.98, 39.26], [6.3, 5.79, 39.26], [-0.77, 5.8, 39.26], [2.47, 3.5, 39.26], [5.57, 4.75, 37.46], [1.66, 2.51, 37.37], [-1.43, 4.7, 37.38], [-0.62, 2.56, 37.29], [1.65, 5.8, 35.49], [0.11, 3.6, 35.49], [2.32, 3.61, 35.49], [-0.63, 5.68, 35.49], [-0.62, 2.56, 33.69], [-1.43, 4.69, 33.6], [1.66, 2.51, 33.6], [5.57, 4.75, 33.52], [-1.45, 7.99, 31.7], [6.28, 5.79, 31.69], [-0.8, 5.79, 31.69], [2.5, 3.51, 31.77], [5.53, 4.72, 29.92], [1.63, 2.51, 29.95], [-1.48, 4.64, 29.82], [-0.64, 2.49, 29.84], [1.43, 5.87, 27.99], [0.12, 3.53, 28.06], [2.34, 3.77, 28.19], [-0.79, 5.47, 27.83], [-0.25, 2.25, 26.34], [1.87, 2.97, 26.26], [4.69, 0.12, 48.31], [2.55, 0.3, 48.64], [4.77, 3.59, 46.84], [3.19, 1.43, 46.84], [5.48, 1.41, 46.75], [5.58, 7.83, 46.87], [2.44, 0.4, 45.03], [4.76, 6.93, 44.95], [4.72, 0.31, 44.91], [2.47, 6.94, 44.83], [7.84, 1.42, 43.04], [3.21, 7.98, 43.04], [5.42, 7.99, 43.03], [5.56, 1.31, 43.03], [2.47, 6.94, 41.23], [4.75, 0.32, 41.15], [4.76, 6.88, 41.15], [2.47, 0.38, 41.06], [4.75, 3.61, 39.26], [3.21, 1.42, 39.26], [5.42, 1.42, 39.26], [5.56, 7.87, 39.26], [2.47, 0.37, 37.46], [4.75, 6.88, 37.37], [4.76, 0.32, 37.38], [2.47, 6.94, 37.29], [7.84, 1.42, 35.49], [3.21, 7.98, 35.49], [5.42, 7.99, 35.49], [5.56, 1.31, 35.49], [2.47, 6.94, 33.69], [4.75, 0.32, 33.6], [4.76, 6.88, 33.6], [2.47, 0.38, 33.52], [4.77, 3.59, 31.74], [3.23, 1.41, 31.73], [5.44, 1.42, 31.72], [5.53, 7.86, 31.65], [2.49, 0.4, 29.91], [4.71, 6.85, 29.73], [4.8, 0.43, 29.77], [2.42, 7.02, 29.72], [7.98, 1.19, 28.04], [3.09, 7.97, 27.86], [5.28, 7.67, 27.64], [5.69, 1.33, 27.86], [1.98, 7.16, 26.18], [4.19, 6.86, 25.67]], "relaxed_positions_A": [[0.88, 4.3, 7.36], [4.34, 0.21, 7.56], [3.85, 2.33, 7.43], [6.72, 5.98, 7.59], [1.56, 2.26, 7.73], [4.66, 6.6, 7.75], [2.48, 7.08, 7.64], [-0.64, 2.02, 7.93], [-1.24, 4.23, 7.89], [2.29, 0.02, 7.96], [1.75, 5.41, 9.05], [5.31, 7.93, 9.27], [5.32, 0.85, 9.34], [4.09, 5.29, 9.33], [4.47, 3.04, 9.43], [-1.75, 7.35, 9.34], [6.68, 3.42, 9.56], [2.13, 3.16, 9.63], [-0.47, 5.47, 9.58], [7.56, 1.28, 9.66], [-0.74, 8.64, 10.98], [4.43, 6.73, 11.1], [2.1, 6.54, 11.06], [-0.47, 2.34, 11.23], [-1.54, 4.38, 11.32], [4.63, 0.0, 11.33], [6.66, 6.42, 11.38], [4.1, 2.22, 11.55], [1.75, 2.04, 11.54], [6.93, 0.08, 11.63], [-1.35, 7.52, 12.92], [6.68, 3.27, 12.99], [4.1, 5.64, 13.0], [-0.49, 5.32, 13.08], [1.74, 5.74, 13.15], [7.93, 1.37, 13.15], [2.08, 3.5, 13.23], [0.86, 7.94, 13.31], [0.86, 0.82, 13.32], [4.45, 3.42, 13.39], [3.95, 8.74, 14.73], [7.54, 4.51, 14.81], [-2.35, 6.8, 14.82], [3.83, 1.87, 14.95], [4.64, 6.56, 15.05], [1.55, 2.19, 15.05], [-0.74, 2.5, 15.14], [2.35, 6.32, 15.27], [1.74, 8.61, 15.29], [5.33, 4.38, 15.37], [7.93, 0.96, 16.71], [2.24, 3.55, 16.78], [-0.86, 5.19, 16.79], [1.01, 0.88, 16.87], [-1.74, 7.38, 16.94], [4.45, 3.01, 16.94], [0.49, 7.81, 17.01], [5.18, 7.49, 17.1], [5.7, 1.11, 17.11], [1.35, 5.61, 17.18], [5.45, 4.3, 18.52], [1.35, 2.32, 18.6], [8.27, 2.14, 18.61], [2.6, 6.7, 18.74], [4.64, 0.0, 18.84], [-1.55, 4.38, 18.84], [3.58, 2.05, 18.93], [-2.08, 6.61, 19.06], [4.83, 6.43, 19.07], [0.74, 4.45, 19.16], [4.85, 3.15, 20.49], [0.46, 7.63, 20.55], [1.01, 1.23, 20.56], [5.7, 0.94, 20.66], [7.92, 1.37, 20.72], [1.75, 5.74, 20.71], [5.17, 7.87, 20.8], [7.07, 3.58, 20.88], [3.96, 5.2, 20.89], [-1.77, 7.78, 20.95], [0.93, 4.32, 22.3], [4.42, 0.11, 22.39], [3.81, 2.43, 22.36], [6.89, 6.29, 22.58], [1.53, 2.15, 22.6], [4.6, 6.56, 22.66], [2.34, 6.87, 22.68], [8.54, 1.91, 22.84], [-1.34, 4.25, 22.92], [-0.9, 8.72, 23.02], [1.74, 5.29, 24.19], [5.31, 7.94, 24.37], [5.28, 0.88, 24.26], [4.07, 5.25, 24.44], [4.47, 3.0, 24.43], [-1.77, 7.33, 24.44], [6.62, 3.33, 24.34], [2.18, 3.03, 24.58], [-0.41, 5.68, 24.47], [7.36, 1.2, 24.58], [-1.5, 4.52, 48.4], [5.65, 4.7, 48.72], [-1.42, 7.99, 46.92], [6.29, 5.82, 46.92], [-0.71, 5.81, 46.83], [2.48, 3.47, 46.96], [5.54, 4.79, 45.11], [1.67, 2.57, 45.03], [-1.47, 4.7, 44.99], [-0.62, 2.58, 44.92], [1.65, 5.82, 43.12], [0.11, 3.62, 43.12], [2.32, 3.63, 43.12], [-0.63, 5.7, 43.12], [-0.62, 2.58, 41.32], [-1.43, 4.71, 41.23], [1.66, 2.53, 41.23], [5.57, 4.77, 41.15], [-1.44, 8.0, 39.35], [6.3, 5.81, 39.34], [-0.77, 5.82, 39.34], [2.47, 3.51, 39.34], [5.57, 4.77, 37.54], [1.66, 2.52, 37.45], [-1.43, 4.72, 37.46], [-0.62, 2.58, 37.37], [1.65, 5.82, 35.57], [0.11, 3.62, 35.57], [2.32, 3.63, 35.57], [-0.63, 5.7, 35.57], [-0.62, 2.58, 33.77], [-1.43, 4.71, 33.68], [1.66, 2.53, 33.68], [5.57, 4.77, 33.6], [-1.44, 8.01, 31.77], [6.28, 5.81, 31.78], [-0.79, 5.81, 31.79], [2.5, 3.53, 31.85], [5.54, 4.73, 30.0], [1.67, 2.53, 30.01], [-1.48, 4.63, 29.96], [-0.6, 2.5, 29.95], [1.48, 5.91, 28.1], [0.14, 3.6, 28.19], [2.38, 3.79, 28.25], [-0.75, 5.56, 28.03], [-0.35, 2.45, 26.44], [1.81, 2.93, 26.37], [4.69, 0.14, 48.4], [2.55, 0.32, 48.72], [4.77, 3.61, 46.92], [3.19, 1.45, 46.92], [5.48, 1.43, 46.83], [5.58, 7.85, 46.96], [2.44, 0.42, 45.11], [4.77, 6.95, 45.03], [4.72, 0.33, 44.99], [2.47, 6.96, 44.92], [7.84, 1.44, 43.12], [3.21, 8.0, 43.12], [5.42, 8.01, 43.12], [5.56, 1.33, 43.12], [2.48, 6.95, 41.32], [4.76, 0.34, 41.23], [4.76, 6.9, 41.23], [2.47, 0.39, 41.15], [4.75, 3.63, 39.35], [3.21, 1.44, 39.34], [5.42, 1.44, 39.34], [5.56, 7.89, 39.34], [2.48, 0.39, 37.54], [4.76, 6.9, 37.45], [4.76, 0.34, 37.46], [2.47, 6.96, 37.37], [7.84, 1.44, 35.57], [3.21, 8.0, 35.57], [5.42, 8.01, 35.57], [5.56, 1.33, 35.57], [2.48, 6.95, 33.77], [4.76, 0.34, 33.68], [4.76, 6.9, 33.68], [2.47, 0.39, 33.6], [4.77, 3.62, 31.82], [3.23, 1.44, 31.82], [5.44, 1.45, 31.82], [5.55, 7.88, 31.74], [2.52, 0.42, 30.0], [4.74, 6.86, 29.81], [4.82, 0.45, 29.89], [2.45, 7.04, 29.83], [7.99, 1.26, 28.12], [3.12, 8.02, 27.96], [5.3, 7.72, 27.73], [5.7, 1.38, 28.0], [2.02, 7.2, 26.3], [4.19, 6.82, 25.79]], "largest_force_eV_per_A": 0.048}, "notes_on_the_results": {"warnings": ["Cu₃VS₄'s bare levels, and so the dipole, are those of its partly filled plane, and may be far from a real surface's. So may the line-up, where the crystals hardly bond.", "Alone, the slab of Cu₃VS₄ has rearranged, moving an atom of Cu by 4.0 Å. Its bare levels are that slab's, and the work is measured against it.", "The joined cell is the search's own, and wasn't started again from the lower bare film, so it may not be the lowest. A lower one would have a higher work, and could have another line-up and dipole.", "The comparison with measurements had each search's own bare slabs and joined cell, so it doesn't test a work that is found this way."]}, "run_times": ["structure search with the learned potential PET-MAD and D3 (196 atoms): 474 s on 16 vCPUs (AMD EPYC).", "r²SCAN+rVV10 potentials and edges of a bulk crystal in our DFT code (40 atoms): 15 s on 16 vCPUs (AMD EPYC).", "HSE06 band edges of a bulk crystal in our DFT code (40 atoms): 206 s on 60 vCPUs (AMD EPYC).", "r²SCAN+rVV10 potentials and edges of a bulk crystal in our DFT code (8 atoms): 8 s on 16 vCPUs (AMD EPYC).", "HSE06 band edges of a bulk crystal in our DFT code (8 atoms): 13 s on 16 vCPUs (AMD EPYC).", "r²SCAN+rVV10 relaxation of a slab in our DFT code, 4 runs (100 to 196 atoms): 398 to 9,975 s each on 16 vCPUs (Intel Xeon).", "r²SCAN+rVV10 single point of a slab in our DFT code, 2 runs (196 atoms): 3,327 to 4,466 s each on 60 vCPUs (Intel Xeon).", "r²SCAN+rVV10 single point of a slab in our DFT code, 2 runs (100 atoms): 328 to 333 s each on 16 vCPUs (AMD EPYC, Intel Xeon).", "r²SCAN+rVV10 relaxation of a slab in our DFT code (96 atoms): 108 s on 16 vCPUs (Intel Xeon).", "r²SCAN+rVV10 single point of a slab in our DFT code (96 atoms): 211 s on 16 vCPUs (Intel Xeon).", "r²SCAN+rVV10 relaxation of the film that starts from the table's slab in our DFT code (96 atoms): 43 s on 16 vCPUs (Intel Xeon).", "r²SCAN+rVV10 single point of the film that starts from the table's slab in our DFT code (96 atoms): 277 s on 16 vCPUs (Intel Xeon).", "HSE06 band edges of Gd₂O₃, at listed points and over the zone, in our DFT code (40 atoms): 57 s on 16 vCPUs (Intel Xeon).", "HSE06 band edges of Cu₃VS₄, at listed points and over the zone, in our DFT code (8 atoms): 15 s on 16 vCPUs (Intel Xeon)."]}